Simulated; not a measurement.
{"formula": "La3CmO4Cl4", "space_group": "Pmm2", "property": "magnetic ordering temperature, exchange couplings and magnons", "method": {"name": "r²SCAN fit to collinear orders' energies, with a classical Monte Carlo", "program": "The DFT code and UppASD 6.0.2", "known_error": "Our tests had too few crystals with such spins to give its error."}, "notes": ["The couplings are from the energies of collinear orders, with the relaxed crystal held. 14 runs were made, in cells of up to 24 atoms. The k-meshes have 24 to 30 points.", "The Curie–Weiss temperature is much rougher than an ordering temperature, and can have the wrong sign where couplings compete.", "With the same couplings, quantum spins S would have mean-field and Curie–Weiss temperatures (S + 1)/S times as large as these classical ones.", "The remaining notes are on the crystal's structure and ground state.", "Nearly all the compounds of Cm from which the hull is built are copies of like elements' compounds, so a missing competing phase is likelier than usual.", "The gap in r²SCAN is typically 20 to 30% too narrow, by our tests.", "With spin–orbit coupling a gap in r²SCAN is usually too narrow, so it needn't be nearer the real one than the gap without.", "r²SCAN can choose the wrong magnetic order, or give one to a crystal that really has none."], "caution": "Some of these results are doubtful; see the notes after them.", "structure": {"cell": {"a": 4.088, "b": 8.171, "c": 6.918}, "sites": [["La", "1a", 0, 0, 0], ["La", "2h", 0.5, 0.2515, 0.3527], ["Cm", "1b", 0, 0.5, 0.0075], ["O", "1c", 0.5, 0, 0.1769], ["O", "1d", 0.5, 0.5, 0.1736], ["O", "2g", 0, 0.2544, 0.1756], ["Cl", "1a", 0, 0, 0.5449], ["Cl", "1b", 0, 0.5, 0.5514], ["Cl", "2h", 0.5, 0.2529, 0.8104]], "relaxed_in": "r²SCAN", "starting_structure": "a guess, made by putting other elements into another crystal's structure, with its cell estimated from like compounds, by learned potentials and a fit to DFT's volumes"}, "values": {"neel_temperature_K": null}, "ground_state": {"method": "r²SCAN", "program": "dft", "energy_above_hull_meV_per_atom": 4, "magnetic_order": "antiferromagnetic"}, "notes_on_the_results": {"notes": ["Because of the f moments of Cm, none of the figures below is given as a value.", "They are fitted to E = −Σ J e·e over pairs of unit vectors, so a positive J favours parallel spins. There are 4 couplings, out to 8.2 Å, which take in those of longer bonds. Of the couplings, 1 is too small to tell from none, and taken as none. The fit has no separate term for one bond within that reach, at 8.18 Å, so its coupling is either missing or taken in by others. The fit misses the energies by 0.00 meV per spin, where those energies span 3.3 meV per spin. The spins are Cm 7.0 μB, by the orders' net moments. Spin–orbit coupling is left out, and the functional describes the f moments of Cm badly, so what follows may be far from the truth.", "The chief couplings in meV, each with the first atom's number of such neighbours and how their spins lie: Cm–Cm −1.58 (2 at 4.09 Å, opposed), +0.06 (2 at 6.92 Å, parallel), 0.00 (4 at 8.04 Å, opposed).", "All of one atom's couplings add up to: Cm +3.27 meV. In such a sum each counts as positive where it favours this order. In the model, parallel spins lie 3.2 meV per spin above this order, with the structure held.", "In the model this order is stable against every small turn, so no spiral, canting or other order lies lower.", "In a classical Monte Carlo (UppASD) it orders at 2.2 K, against 13 K in mean field. In one direction its order has next to no stiffness, since its layers or chains are hardly coupled or since couplings cancel, and a lone layer or chain of such spins never quite orders. So the Monte Carlo's figure is only an estimate: the temperature at which the order spreads across the finite sample that was simulated, or across one of its layers. Whether and where the real crystal orders would depend on its anisotropy and on quantum fluctuations, which are left out. The Curie–Weiss temperature is −12 K for these classical spins.", "Magnons, by UppASD's linear spin-wave theory without anisotropy: their band is 0.97 meV wide, and long waves travel at 0.56 km/s in the fastest direction. The long waves' speed in the slowest direction couldn't be settled."]}, "run_times": {"this_property": ["r²SCAN single point, 14 runs (24 atoms, spin-polarised): from 90 s (3×3×3 k-mesh) to 4.1 min (30 k-points) on 4 vCPUs (Intel Xeon), summing to 38 min.", "UppASD, classical Heisenberg Monte Carlo temperature scan with the model's ground state and spin waves (2 spins and 8 couplings per cell, supercells of some thousands of spins): 20 s on 16 vCPUs (AMD EPYC).", "Together these used 2.6 vCPU-hours."]}}